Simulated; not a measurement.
{"material": "F-43m ScPtSb(100) on Pnma PbCl₂(100)", "family": "junctions of semiconductors and insulators", "design": {"substrate": "PbCl2", "film": "ScPtSb", "fit": 1}, "method": "One abrupt interface between two stoichiometric slabs in vacuum, at 0 K, with the film strained to the substrate. Indices are on the axes of each space group's standard setting. Each crystal was relaxed beforehand in r²SCAN+rVV10 in VASP. The learned potential PET-MAD ranked its faces and endings, and with D3 chose the arrangement, and but for magnetic metals and some other magnets set the film's thinning and inner displacements and each slab's far face, which DFT holds as they are. r²SCAN+rVV10 in our DFT code (PAW, 480 eV, dipole correction) relaxed up to 6 Å on each side of the interface, and the same atoms of each slab alone, for up to three pairs of endings. The values are those of the pair with the highest work of separation less the cost of its two cuts, which is the potential's less what the bare slabs gain in DFT. Band edges are those of the unstrained bulk crystals in HSE06, plus any spin–orbit shift, lined up by the atoms' potentials in each slab's middle, and followed to the interface along any field there. The spin–orbit shifts of PbCl₂ are HSE06's own, on that build. They're how far the whole zone's edges move, against the mean potential, when the coupling is turned on. The spin–orbit shifts of ScPtSb are from r²SCAN in VASP.", "check_against_measurements": {"summary": "The valence offsets were compared with published measurements on 103 pairs, whatever face was measured, and the conduction offsets on 40, many of them derived from measured gaps. They were 0.91 and 0.93 eV off (root mean square). Half of the valence offsets were within 0.38 eV, but 19 missed by over 1 eV, and the worst by 3.9 eV. Sorted afterwards, those with a face that is said to be made neutral by a partly filled plane, or with a warning of a field, did no better than predicting no change, and those with a gap of over 6 eV were about 1.2 eV off. The work and the dipole are unchecked. About a fifth of the library was added after this comparison: most of its magnets, ordered alloys and semimetals, every crystal of over 24 atoms, and those with Pr, Nd or a noble gas.", "properties": {"valence offset": {"bar": "missed, with a mean error in a change of 0.92 eV, against a bar of 0.35 and 1.76 for predicting no change", "least_change_taken_as_resolved": "0.95 eV"}, "conduction offset": {"bar": "missed, with a mean error in a change of 0.70 eV, against a bar of 0.35 and 1.42 for predicting no change", "least_change_taken_as_resolved": "0.95 eV"}}}, "known_limit": "Our DFT code often warns that a k-mesh, which is shifted off Γ, lacks the crystal's symmetry. For 107 bulk crystals with that warning, the HSE06 gaps were within 0.1 eV of VASP's. Its effect on the slabs is untested.", "warnings": ["Nothing tests how far the two crystals would react in time, or whether this interface could be grown. Other faces, endings or oxygen contents can give very different values."], "caution": "Some of these results are doubtful; see the notes after them.", "substrate": {"formula": "PbCl2", "space_group": "Pnma", "lattice_lengths_A": [7.567, 4.524, 9.055], "face": "(100)", "cells_in_the_ending": 1, "outer_planes_before_relaxing": "Cl, Cl at 1.2 Å, Pb₂ at 2.1 Å, Cl at 2.9 Å", "on_the_relaxed_bare_face": "each element's outermost atom lies at a depth of 0.0 Å for Cl and 1.6 Å for Pb", "hse06_gap_eV": 4.14, "r2scan_rvv10_gap_without_spin_orbit_coupling_eV": 4.26, "spin_orbit_coupling_included": true, "bare_ionisation_energy_eV": 8.34, "bare_electron_affinity_eV": 4.2}, "film": {"formula": "ScPtSb", "space_group": "F-43m", "lattice_lengths_A": [6.338, 6.338, 6.338], "face": "(100)", "cells_in_the_ending": 2, "outer_planes_before_relaxing": "Pt, Sc₂Sb₂ at 1.6 Å", "on_the_relaxed_bare_face": "each element's outermost atom lies at a depth of 0.0 Å for Pt, 1.0 Å for Sb and 1.1 Å for Sc", "note": "The lattice lengths are the unstrained crystal's, and the bare levels the strained film's.", "hse06_gap_eV": 0.78, "r2scan_rvv10_gap_without_spin_orbit_coupling_eV": 0.75, "spin_orbit_coupling_included": true, "bare_ionisation_energy_eV": 4.01, "bare_electron_affinity_eV": 3.23}, "fit": "4 cells of ScPtSb(100) on 2 of PbCl₂(100), with [01-1] along [010], in 81.9 Å² and 144 atoms; the film is strained by +1.0% and +0.9% in the plane and −0.9% along its normal", "values": {"valence_offset_eV": 3.46, "conduction_offset_eV": 0.1, "work_of_separation_J_per_m2": 1.05, "shortest_distance_across_A": 2.5, "interface_dipole_eV": -0.87, "alignment": "between types I and II, as the two conduction edges are nearly level"}, "standard_errors": {}, "definitions": {"valence_offset_eV": "The film's valence edge less the substrate's.", "conduction_offset_eV": "The film's conduction edge less the substrate's.", "work_of_separation_J_per_m2": "The energy to part the interface into two relaxed slabs, with the film still strained.", "shortest_distance_across_A": "The shortest distance between an atom of the substrate and one of the film.", "interface_dipole_eV": "How far joining raises the film's levels against the substrate's, from where a common vacuum level puts them."}, "search": ["the learned potential PET-MAD, with D3's dispersion, relaxed 32 placings of 2 pairs of endings, and has a work of separation of 1.09 J/m² for this one", "PbCl₂ ends, before relaxing and in one cell of its face, in Cl, Cl at 1.2 Å, Pb₂ at 2.1 Å, Cl at 2.9 Å", "ScPtSb(100) is made neutral by a partly filled outer plane, and ends, before relaxing and in 2 cells of its face, in Pt, Sc₂Sb₂ at 1.6 Å"], "other_endings": ["in the same DFT with PbCl₂ ending in Cl, Pb at 0.9 Å, Cl at 2.5 Å, Cl at 2.9 Å (the cut goes through a plane of Pb₂, and leaves it partly filled, with Pb), which ranks 0.41 J/m² behind: valence offset +3.55 eV, conduction offset +0.18 eV, dipole −0.27 eV and work of separation 0.63 J/m², with a bare ionisation energy of 7.83 eV for PbCl₂ and Sc–Cl nearest across (its joined cell's furthest atom, of Cl, moved 0.69 Å)"], "bonding": "shortest distance across 2.50 Å (Sc–Cl, the film's atom first); contacts within 1.17 times their covalent radii and 0.7 Å of both atoms' shortest: Sc–Cl 4.9 per nm² at 2.50–2.62 Å, Pt–Cl 2.4 per nm² at 2.72–2.73 Å, Pt–Pb 3.7 per nm² at 2.75–3.21 Å", "structure": {"cell_A": [[9.048, 0.0, 0.0], [0.0, 9.055, 0.0], [0.0, 0.0, 56.0]], "symbols": "Cl Cl Pb Pb Cl Cl Cl Cl Pb Pb Cl Cl Cl Cl Pb Pb Cl Cl Cl Cl Pb Pb Cl Cl Cl Cl Pb Pb Cl Cl Cl Cl Pb Pb Cl Cl Cl Cl Pb Pb Cl Cl Cl Cl Pb Pb Cl Cl Cl Cl Pb Pb Cl Cl Cl Cl Pb Pb Cl Cl Pt Sc Sb Sc Sb Pt Pt Sc Sb Sc Sb Pt Pt Sc Sb Sc Sb Pt Pt Sc Sb Sc Sb Pt Pt Sc Sb Sc Sb Pt Pt Sc Sb Sc Sb Pt Pt Sc Sb Sc Sb Pt Pt Sc Sb Sc Sb Pt Pt Sc Sb Sc Sb Pt Pt Sc Sb Sc Sb Pt Pt Sc Sb Sc Sb Pt Pt Sc Sb Sc Sb Pt Pt Sc Sb Sc Sb Pt Pt Sc Sb Sc Sb Pt", "substrate_atoms": 60, "positions_from_the_learned_potential_A": [[3.4, 5.97, 7.56], [1.14, 8.73, 8.41], [1.15, 5.9, 9.23], [3.39, 0.97, 9.69], [3.39, 3.81, 10.21], [3.39, 7.61, 11.17], [1.13, 1.46, 11.58], [1.13, 5.22, 12.46], [1.13, 8.18, 13.17], [3.39, 3.65, 13.36], [3.39, 0.68, 14.08], [3.39, 6.0, 14.99], [1.13, 3.06, 15.32], [1.13, 8.38, 16.23], [1.13, 5.4, 16.96], [3.39, 0.88, 17.14], [3.39, 3.85, 17.86], [3.39, 7.59, 18.78], [1.13, 1.47, 19.1], [1.13, 5.21, 20.02], [1.13, 8.18, 20.74], [3.42, 3.8, 21.07], [3.39, 0.71, 21.56], [3.41, 6.07, 22.58], [1.07, 3.13, 23.3], [1.17, 8.54, 23.78], [0.94, 5.76, 25.11], [3.4, 1.17, 24.62], [3.34, 7.44, 26.06], [3.39, 3.97, 25.99], [7.92, 5.97, 7.56], [5.66, 8.73, 8.41], [5.68, 5.9, 9.23], [7.91, 0.97, 9.69], [7.92, 3.81, 10.21], [7.92, 7.61, 11.17], [5.66, 1.46, 11.58], [5.65, 5.22, 12.46], [5.66, 8.18, 13.17], [7.92, 3.65, 13.36], [7.92, 0.68, 14.08], [7.92, 6.0, 14.99], [5.66, 3.06, 15.32], [5.66, 8.38, 16.23], [5.66, 5.4, 16.96], [7.92, 0.88, 17.14], [7.92, 3.85, 17.86], [7.92, 7.59, 18.78], [5.66, 1.47, 19.1], [5.66, 5.21, 20.02], [5.66, 8.18, 20.74], [7.9, 3.83, 20.94], [7.92, 0.76, 21.41], [7.9, 6.0, 22.85], [5.68, 3.1, 23.05], [5.66, 8.56, 23.88], [5.78, 5.74, 25.11], [7.95, 1.21, 24.12], [8.06, 8.29, 26.16], [7.36, 3.19, 26.08], [1.06, 3.43, 48.44], [3.36, 3.44, 47.3], [5.59, 1.34, 47.49], [7.81, 3.44, 47.3], [5.59, 5.53, 47.48], [7.85, 1.17, 45.79], [7.85, 5.7, 45.8], [5.59, 5.7, 44.25], [7.85, 3.44, 44.23], [1.06, 5.7, 44.25], [7.85, 7.96, 44.23], [1.06, 3.44, 42.68], [5.58, 3.44, 42.68], [3.32, 3.44, 41.11], [1.06, 5.7, 41.11], [7.85, 3.44, 41.11], [5.58, 5.7, 41.11], [7.85, 1.17, 39.54], [7.85, 5.7, 39.54], [1.06, 1.17, 37.97], [7.85, 3.44, 37.97], [1.06, 5.7, 37.97], [7.85, 7.96, 37.97], [1.06, 3.44, 36.4], [5.58, 3.44, 36.4], [3.32, 3.44, 34.82], [1.06, 5.7, 34.82], [7.85, 3.44, 34.82], [5.58, 5.7, 34.82], [7.85, 1.17, 33.25], [7.85, 5.7, 33.25], [1.07, 1.18, 31.68], [7.86, 3.43, 31.69], [1.06, 5.71, 31.7], [7.85, 7.97, 31.7], [1.07, 3.44, 30.13], [5.59, 3.43, 30.12], [7.84, 8.03, 28.59], [1.15, 5.69, 28.59], [7.85, 3.37, 28.54], [5.53, 5.71, 28.6], [7.87, 5.71, 27.28], [5.59, 7.96, 48.44], [7.89, 7.96, 47.3], [1.06, 5.87, 47.49], [3.28, 7.96, 47.3], [1.06, 1.0, 47.48], [3.32, 5.7, 45.79], [3.32, 1.17, 45.8], [1.06, 1.17, 44.25], [3.33, 7.96, 44.23], [5.59, 1.18, 44.25], [3.32, 3.44, 44.23], [5.58, 7.96, 42.68], [1.06, 7.96, 42.68], [7.85, 7.96, 41.11], [5.58, 1.17, 41.11], [3.32, 7.96, 41.11], [1.06, 1.17, 41.11], [3.32, 5.7, 39.54], [3.32, 1.17, 39.54], [5.58, 5.7, 37.97], [3.32, 7.96, 37.97], [5.58, 1.17, 37.97], [3.32, 3.44, 37.97], [5.58, 7.96, 36.4], [1.06, 7.96, 36.4], [7.85, 7.96, 34.82], [5.58, 1.17, 34.82], [3.32, 7.96, 34.82], [1.06, 1.17, 34.82], [3.32, 5.7, 33.25], [3.32, 1.17, 33.25], [5.59, 5.69, 31.7], [3.32, 7.96, 31.7], [5.58, 1.18, 31.69], [3.33, 3.44, 31.69], [5.57, 7.97, 30.15], [1.06, 7.98, 30.12], [3.34, 3.56, 28.5], [5.72, 1.15, 28.53], [3.33, 7.85, 28.54], [0.92, 1.21, 28.5], [3.32, 1.17, 27.45]], "relaxed_positions_A": [[3.4, 5.97, 7.56], [1.14, 8.73, 8.41], [1.15, 5.9, 9.23], [3.39, 0.97, 9.69], [3.39, 3.81, 10.21], [3.39, 7.61, 11.17], [1.13, 1.46, 11.58], [1.13, 5.22, 12.46], [1.13, 8.18, 13.17], [3.39, 3.65, 13.36], [3.39, 0.68, 14.08], [3.39, 6.0, 14.99], [1.13, 3.06, 15.32], [1.13, 8.38, 16.23], [1.13, 5.4, 16.96], [3.39, 0.88, 17.14], [3.39, 3.85, 17.86], [3.39, 7.59, 18.78], [1.13, 1.47, 19.1], [1.13, 5.21, 20.02], [1.13, 8.18, 20.74], [3.42, 3.75, 21.07], [3.4, 0.71, 21.56], [3.4, 6.01, 22.68], [1.06, 3.15, 23.18], [1.17, 8.53, 23.73], [1.0, 5.76, 25.02], [3.39, 1.16, 24.68], [3.34, 7.41, 25.99], [3.36, 3.99, 25.88], [7.92, 5.97, 7.56], [5.66, 8.73, 8.41], [5.68, 5.9, 9.23], [7.91, 0.97, 9.69], [7.92, 3.81, 10.21], [7.92, 7.61, 11.17], [5.66, 1.46, 11.58], [5.65, 5.22, 12.46], [5.66, 8.18, 13.17], [7.92, 3.65, 13.36], [7.92, 0.68, 14.08], [7.92, 6.0, 14.99], [5.66, 3.06, 15.32], [5.66, 8.38, 16.23], [5.66, 5.4, 16.96], [7.92, 0.88, 17.14], [7.92, 3.85, 17.86], [7.92, 7.59, 18.78], [5.66, 1.47, 19.1], [5.66, 5.21, 20.02], [5.66, 8.18, 20.74], [7.92, 3.83, 20.99], [7.91, 0.77, 21.42], [7.89, 6.02, 22.83], [5.66, 3.11, 23.05], [5.64, 8.54, 23.81], [5.67, 5.73, 24.98], [7.94, 1.16, 24.17], [8.0, 8.11, 26.06], [7.61, 3.38, 25.94], [1.07, 3.44, 48.41], [3.37, 3.45, 47.27], [5.59, 1.35, 47.46], [7.81, 3.45, 47.27], [5.59, 5.54, 47.45], [7.85, 1.18, 45.77], [7.85, 5.71, 45.77], [5.59, 5.71, 44.22], [7.86, 3.45, 44.2], [1.07, 5.71, 44.22], [7.85, 7.97, 44.2], [1.07, 3.44, 42.65], [5.59, 3.44, 42.65], [3.33, 3.44, 41.08], [1.07, 5.71, 41.08], [7.85, 3.44, 41.08], [5.59, 5.71, 41.08], [7.85, 1.18, 39.51], [7.85, 5.71, 39.51], [1.07, 1.18, 37.94], [7.85, 3.44, 37.94], [1.07, 5.71, 37.94], [7.85, 7.97, 37.94], [1.07, 3.44, 36.37], [5.59, 3.44, 36.37], [3.33, 3.44, 34.8], [1.07, 5.71, 34.8], [7.85, 3.44, 34.8], [5.59, 5.71, 34.8], [7.85, 1.18, 33.22], [7.85, 5.71, 33.22], [1.08, 1.18, 31.65], [7.85, 3.44, 31.65], [1.05, 5.71, 31.66], [7.85, 7.98, 31.67], [1.07, 3.44, 30.11], [5.58, 3.44, 30.11], [7.86, 8.08, 28.55], [1.16, 5.7, 28.54], [7.84, 3.34, 28.5], [5.51, 5.71, 28.54], [7.86, 5.71, 27.34], [5.59, 7.97, 48.41], [7.89, 7.97, 47.27], [1.07, 5.88, 47.46], [3.29, 7.97, 47.27], [1.07, 1.01, 47.45], [3.33, 5.71, 45.77], [3.33, 1.18, 45.77], [1.07, 1.18, 44.22], [3.33, 7.97, 44.2], [5.59, 1.19, 44.22], [3.33, 3.45, 44.2], [5.59, 7.97, 42.65], [1.07, 7.97, 42.65], [7.85, 7.97, 41.08], [5.59, 1.18, 41.08], [3.33, 7.97, 41.08], [1.07, 1.18, 41.08], [3.33, 5.71, 39.51], [3.33, 1.18, 39.51], [5.59, 5.71, 37.94], [3.33, 7.97, 37.94], [5.59, 1.18, 37.94], [3.33, 3.44, 37.94], [5.59, 7.97, 36.37], [1.07, 7.97, 36.37], [7.85, 7.97, 34.8], [5.59, 1.18, 34.8], [3.33, 7.97, 34.8], [1.07, 1.18, 34.8], [3.33, 5.71, 33.22], [3.33, 1.18, 33.22], [5.6, 5.7, 31.66], [3.33, 7.97, 31.66], [5.58, 1.18, 31.65], [3.33, 3.45, 31.65], [5.58, 7.98, 30.13], [1.07, 7.98, 30.12], [3.33, 3.6, 28.47], [5.72, 1.17, 28.48], [3.33, 7.81, 28.52], [0.94, 1.19, 28.47], [3.33, 1.17, 27.43]], "largest_force_eV_per_A": 0.039}, "notes_on_the_results": {"warnings": ["The slab of PbCl₂ carries a field, by which its levels are put 0.14 eV higher at the interface than in its middle. The values are less sure for that.", "ScPtSb's bare levels, and so the dipole, are those of its partly filled plane, and may be far from a real surface's. So may the line-up, where the crystals hardly bond.", "The joined cell has rearranged, moving an atom of Cl in PbCl₂ by 4.3 Å, and another search could end elsewhere.", "The comparison with measurements had no search of the whole zone, and took every spin–orbit shift from r²SCAN, so it doesn't test how the edges of PbCl₂ are found here."]}, "run_times": ["structure search with the learned potential PET-MAD and D3 (144 atoms): 407 s on 16 vCPUs (AMD EPYC).", "r²SCAN+rVV10 potentials and edges of a bulk crystal in our DFT code, 2 runs (3 to 12 atoms): 5 to 6 s each on 16 vCPUs (AMD EPYC).", "HSE06 band edges of a bulk crystal in our DFT code, 2 runs (3 to 12 atoms): 9 to 10 s each on 16 vCPUs (AMD EPYC).", "r²SCAN+rVV10 relaxation of a slab in our DFT code, 5 runs (60 to 144 atoms): 53 to 486 s each on 16 vCPUs (Intel Xeon).", "r²SCAN+rVV10 single point of a slab in our DFT code, 2 runs (144 atoms): 225 to 295 s each on 60 vCPUs (Intel Xeon).", "r²SCAN+rVV10 single point of a slab in our DFT code, 3 runs (60 to 84 atoms): 82 to 105 s each on 16 vCPUs (Intel Xeon).", "HSE06 band edges of PbCl₂, at listed points and over the zone, in our DFT code (12 atoms): 16 s on 16 vCPUs (AMD EPYC).", "HSE06 band edges of PbCl₂ over the zone, without and with spin–orbit coupling, each started from r²SCAN, in our DFT code (12 atoms): 79 s on 16 vCPUs (Intel Xeon).", "HSE06 band edges of ScPtSb, at listed points and over the zone, in our DFT code (3 atoms): 11 s on 16 vCPUs (Intel Xeon)."]}